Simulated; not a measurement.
{"solid": "Ti3O", "about": "A crystal that was tested as a rival to conductors in their atomic layer deposition. It may be unstable, or no solid at these temperatures. It was relaxed from 2 structures of databases, of which the lowest goes on, with no shaking. No other forms were searched, so this needn't be the lowest or the usual one.", "method": "Plane-wave PAW DFT, with no Hubbard U or spin–orbit coupling. rev-vdW-DF2 made the structures, and the other functionals are single points on those. Each energy had a search for lower electronic states, and is extrapolated to no smearing. optB88-vdW is close kin to rev-vdW-DF2, so their agreement shows little, and RPBE has no dispersion, which leaves layered and molecular crystals strained or unbound. Every functional's thermal terms come from rev-vdW-DF2's harmonic phonons (by phonopy), at a fixed volume, with no electronic, magnetic or configurational entropy. Melting, sublimation and other changes of phase are ignored.", "lab_check": "This sort of solid hasn't been checked against measurements here.", "formation_in_eV_an_atom": {"from": "solid Ti and O₂ as an ideal gas at 1 bar", "static_energy": {"rev-vdW-DF2": -1.498, "r²SCAN+rVV10": -1.577, "optB88-vdW": -1.525, "RPBE": -1.291}, "agreement_on_that": "The methods agree on the sign, and range over 0.29 eV an atom, or 19% of their mean.", "enthalpy_at_298_K": {"rev-vdW-DF2": -1.492, "r²SCAN+rVV10": -1.571, "optB88-vdW": -1.519, "RPBE": -1.285}, "free_energy_at_200_°C": {"rev-vdW-DF2": -1.358, "r²SCAN+rVV10": -1.437, "optB88-vdW": -1.385, "RPBE": -1.151}, "free_energy_at_300_°C": {"rev-vdW-DF2": -1.33, "r²SCAN+rVV10": -1.409, "optB88-vdW": -1.357, "RPBE": -1.123}, "free_energy_at_400_°C": {"rev-vdW-DF2": -1.302, "r²SCAN+rVV10": -1.381, "optB88-vdW": -1.329, "RPBE": -1.095}}, "in_rev-vdW-DF2": {"space_group": "P-31c (163)", "volume_in_Å³_an_atom": 13.43, "shortest_distances_in_Å": {"O–O": 2.959, "O–Ti": 2.105, "Ti–Ti": 2.795}, "structure": {"cell": {"a_Å": 5.125, "b_Å": 5.125, "c_Å": 9.444, "alpha": 90.0, "beta": 90.0, "gamma": 120.0}, "fractional_positions": "Ti 0.6715 0.0053 0.3824; Ti 0.3338 0.3285 0.3824; Ti 0.6662 0.9947 0.8824; Ti 0.0053 0.6715 0.8824; Ti 0.3285 0.3338 0.8824; Ti 0.0053 0.3338 0.6176; Ti 0.3285 0.9947 0.6176; Ti 0.6662 0.6715 0.6176; Ti 0.9947 0.6662 0.3824; Ti 0.6715 0.6662 0.1176; Ti 0.9947 0.3285 0.1176; Ti 0.3338 0.0053 0.1176; O 0.3333 0.6667 0.7500; O 0.6667 0.3333 0.2500; O 0.0000 0.0000 0.7500; O 0.0000 0.0000 0.2500"}, "other_forms": [{"space_group": "P312 (149)", "higher_by_eV_an_atom": 0.006}], "phonons": {"atoms_in_the_supercell": 48, "highest_in_cm⁻¹_with_no_LO–TO_splitting": 487, "zero_point_energy_in_eV_an_atom": 0.054, "entropy_at_298_K_in_J/K_a_mole_of_formula_units": 84.1}}, "run_times": ["rev-vdW-DF2 relaxation of a crystal, 2 runs (16 to 24 atoms): 11 to 17 s each on 16 vCPUs (AMD EPYC).", "rev-vdW-DF2 single point, with a search for lower electronic states, 2 runs (16 to 24 atoms): 16 to 34 s each on 16 vCPUs (AMD EPYC).", "r²SCAN+rVV10 single point, with a search for lower electronic states (16 atoms): 36 s on 16 vCPUs (AMD EPYC).", "optB88-vdW single point, with a search for lower electronic states (16 atoms): 20 s on 16 vCPUs (AMD EPYC).", "RPBE single point, with a search for lower electronic states (16 atoms): 18 s on 16 vCPUs (AMD EPYC).", "rev-vdW-DF2 forces for phonopy's finite displacements, in the DFT code (48 atoms): 125 s on 16 vCPUs (AMD EPYC)."]}